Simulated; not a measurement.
{"series": "Reactions with SiH2Cl2 in the gas: exchange of ligands, by its Si–H, at a precursor's I", "what_changes": "the precursor, which may be a fragment of one or the product of its earlier exchanges, and may never have been made", "about": "These values are gathered from the members' own records, and the series may have further members that aren't given here. A pair of members is compared in the methods that have both. The methods disagree on it if two put it in opposite orders, each by more than any stated margin, and it's otherwise too close to tell if one is within that margin. Signs are counted likewise. A percentage is null where the mean size is within the margin. Agreement between methods doesn't show that they're right.", "quantities": [{"quantity": "the reaction's enthalpy at 298 K, in kJ/mol", "methods_and_checks": ["Single points in def2-TZVPD in PySCF, on ωB97X-D3(BJ) structures (or in a few cases ωB97X-V's) that the learned potential OrbMol-v2 proposed, with harmonic thermal terms. Each is one reaction of free molecules in the gas, which was listed by rule, and the pair may react faster in another way. Against measurements on small molecules, ωB97M-V missed three of our five marks. Its reaction enthalpies are off by 7 kJ/mol on average (8%) in 27 cases with no transition metal, which passed, and by 20 (24%) in 14 with one, which missed. Its 16 rates of abstraction are off threefold on average, which passed. Its 12 other rates are off twentyfold, and their changes between like cases by 106%, which missed. The worst are its only two of transition metals: Ti(NMe2)4 with NH3 is ten million times too slow, for no known reason, and Fe(CO)4 with H2, which changes spin, 20,000 times too fast. Its 20 activation energies are off by 7 kJ/mol (42%), which missed. In that order CCSD(T), which lacks that Ti case, is off by 6%, 16%, elevenfold, eightfold and 21%. Four more cases have no calculated rate. Nearly all the rates are of silanes and germanes, and none is of Mo, W, Ru, Rh or Ir, nor of an exchange between centres, a silylation, an addition to an oxo or a transfer of O."], "members": [{"member": "CuI + SiH2Cl2 → CuH + SiHCl2I", "ωB97M-V": 88.1, "PW6B95-D3(BJ)": 88.8, "PBE0-D3(BJ)": 84.6, "r²SCAN-D4": 77.0}, {"member": "HfI4 + SiH2Cl2 → HfHI3 + SiHCl2I", "ωB97M-V": 108.9, "PW6B95-D3(BJ)": 118.4, "PBE0-D3(BJ)": 114.6, "r²SCAN-D4": 115.8}, {"member": "MoI4 + SiH2Cl2 → MoHI3 + SiHCl2I (MoI4 as a triplet) (MoHI3 as a triplet)", "ωB97M-V": 43.3, "PW6B95-D3(BJ)": 61.7, "PBE0-D3(BJ)": 54.4, "r²SCAN-D4": 57.1}, {"member": "MoO2I2 + SiH2Cl2 → MoH(O)2I + SiHCl2I", "ωB97M-V": 48.8, "PW6B95-D3(BJ)": 61.9, "PBE0-D3(BJ)": 59.0, "r²SCAN-D4": 65.8}, {"member": "NbI5 + SiH2Cl2 → NbHI4 + SiHCl2I", "ωB97M-V": -6.8, "PW6B95-D3(BJ)": 16.1, "PBE0-D3(BJ)": 6.1, "r²SCAN-D4": 8.2}, {"member": "TaI5 + SiH2Cl2 → TaHI4 + SiHCl2I", "ωB97M-V": 12.9, "PW6B95-D3(BJ)": 29.7, "PBE0-D3(BJ)": 20.5, "r²SCAN-D4": 19.3}, {"member": "TiI4 + SiH2Cl2 → TiHI3 + SiHCl2I", "note": "Its own record has doubts.", "ωB97M-V": 80.3, "PBE0-D3(BJ)": 97.1, "r²SCAN-D4": 104.7}], "agreement": {"margin": 4.0, "all methods": {"on_each_member's_sign": {"agree": 6, "disagree": 1}, "on_each_pair's_order": {"agree": 19, "disagree": 1, "too_close_to_tell": 1}}, "PBE0-D3(BJ) against ωB97M-V": {"on_each_member's_sign": {"agree": 6, "disagree": 1}, "on_each_pair's_order": {"agree": 20, "disagree": 1}, "mean_difference": 8.69, "mean_absolute_difference_as_percent_of_the_mean_size": 17.4, "mean_absolute_difference_in_changes_between_members_as_percent_of_their_mean_size": 14.7}, "r²SCAN-D4 against ωB97M-V": {"on_each_member's_sign": {"agree": 6, "disagree": 1}, "on_each_pair's_order": {"agree": 20, "disagree": 1}, "mean_difference": 10.3, "mean_absolute_difference_as_percent_of_the_mean_size": 24.3, "mean_absolute_difference_in_changes_between_members_as_percent_of_their_mean_size": 25.4}, "PW6B95-D3(BJ) against ωB97M-V": {"on_each_member's_sign": {"agree": 5, "disagree": 1}, "on_each_pair's_order": {"agree": 14, "disagree": 0, "too_close_to_tell": 1}, "mean_difference": 13.6, "mean_absolute_difference_as_percent_of_the_mean_size": 26.4, "mean_absolute_difference_in_changes_between_members_as_percent_of_their_mean_size": 17.5}}}, {"quantity": "the enthalpy of the fastest path's highest saddle over the free reactants at 298 K, in kJ/mol", "methods_and_checks": ["Single points in def2-TZVPD in PySCF, on ωB97X-D3(BJ) structures (or in a few cases ωB97X-V's) that the learned potential OrbMol-v2 proposed, with harmonic thermal terms. Each is one reaction of free molecules in the gas, which was listed by rule, and the pair may react faster in another way. Against measurements on small molecules, ωB97M-V missed three of our five marks. Its reaction enthalpies are off by 7 kJ/mol on average (8%) in 27 cases with no transition metal, which passed, and by 20 (24%) in 14 with one, which missed. Its 16 rates of abstraction are off threefold on average, which passed. Its 12 other rates are off twentyfold, and their changes between like cases by 106%, which missed. The worst are its only two of transition metals: Ti(NMe2)4 with NH3 is ten million times too slow, for no known reason, and Fe(CO)4 with H2, which changes spin, 20,000 times too fast. Its 20 activation energies are off by 7 kJ/mol (42%), which missed. In that order CCSD(T), which lacks that Ti case, is off by 6%, 16%, elevenfold, eightfold and 21%. Four more cases have no calculated rate. Nearly all the rates are of silanes and germanes, and none is of Mo, W, Ru, Rh or Ir, nor of an exchange between centres, a silylation, an addition to an oxo or a transfer of O."], "members": [{"member": "CuI + SiH2Cl2 → CuH + SiHCl2I", "ωB97M-V": 51.5, "PW6B95-D3(BJ)": 42.4, "PBE0-D3(BJ)": 32.1, "r²SCAN-D4": -8.3}, {"member": "HfI4 + SiH2Cl2 → HfHI3 + SiHCl2I", "ωB97M-V": 98.9, "PW6B95-D3(BJ)": 81.2, "PBE0-D3(BJ)": 85.9, "r²SCAN-D4": 101.6}, {"member": "MoI4 + SiH2Cl2 → MoHI3 + SiHCl2I (MoI4 as a triplet) (MoHI3 as a triplet)", "ωB97M-V": 84.2, "PW6B95-D3(BJ)": 68.5, "PBE0-D3(BJ)": 70.0, "r²SCAN-D4": 87.0}, {"member": "MoO2I2 + SiH2Cl2 → MoH(O)2I + SiHCl2I", "ωB97M-V": 105.9, "PW6B95-D3(BJ)": 99.3, "PBE0-D3(BJ)": 93.8, "r²SCAN-D4": 109.0}, {"member": "NbI5 + SiH2Cl2 → NbHI4 + SiHCl2I", "ωB97M-V": 60.2, "PW6B95-D3(BJ)": 47.1, "PBE0-D3(BJ)": 46.3, "r²SCAN-D4": 64.3}, {"member": "TaI5 + SiH2Cl2 → TaHI4 + SiHCl2I", "ωB97M-V": 63.2, "PW6B95-D3(BJ)": 48.5, "PBE0-D3(BJ)": 48.9, "r²SCAN-D4": 66.3}, {"member": "TiI4 + SiH2Cl2 → TiHI3 + SiHCl2I", "note": "Its own record has doubts.", "ωB97M-V": 111.9, "PBE0-D3(BJ)": 91.9, "r²SCAN-D4": 107.5}], "agreement": {"margin": 4.0, "all methods": {"on_each_member's_sign": {"agree": 6, "disagree": 1}, "on_each_pair's_order": {"agree": 19, "disagree": 0, "too_close_to_tell": 2}}, "PBE0-D3(BJ) against ωB97M-V": {"on_each_member's_sign": {"agree": 7, "disagree": 0}, "on_each_pair's_order": {"agree": 19, "disagree": 0, "too_close_to_tell": 2}, "mean_difference": -15.3, "mean_absolute_difference_as_percent_of_the_mean_size": 18.6, "mean_absolute_difference_in_changes_between_members_as_percent_of_their_mean_size": 12.0}, "r²SCAN-D4 against ωB97M-V": {"on_each_member's_sign": {"agree": 6, "disagree": 1}, "on_each_pair's_order": {"agree": 19, "disagree": 0, "too_close_to_tell": 2}, "mean_difference": -6.91, "mean_absolute_difference_as_percent_of_the_mean_size": 13.9, "mean_absolute_difference_in_changes_between_members_as_percent_of_their_mean_size": 67.2}, "PW6B95-D3(BJ) against ωB97M-V": {"on_each_member's_sign": {"agree": 6, "disagree": 0}, "on_each_pair's_order": {"agree": 14, "disagree": 0, "too_close_to_tell": 1}, "mean_difference": -12.8, "mean_absolute_difference_as_percent_of_the_mean_size": 16.6, "mean_absolute_difference_in_changes_between_members_as_percent_of_their_mean_size": 18.8}}}]}